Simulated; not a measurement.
{"formula": "Cs3AuTe2", "space_group": "R-3c", "property": "orbital make-up of the electronic states", "method": {"name": "r²SCAN+rVV10, with Löwdin's projections of the states", "program": "our DFT code", "known_error": "In our tests on 61 crystals, our DFT code and VASP agreed within 0.05 eV on a centre and 1 point on a share nine times in ten, but another choice of orbitals often changes a share by 10 to 60% of itself, and typically moves a centre by 0.1 eV, or by 0.3 for an early metal's d and 0.7 for a metal's p."}, "notes": ["Our DFT code projects the states on free atoms' orbitals, made orthogonal by Löwdin's method, and our own script averages over energy, so counts and shares are approximate.", "A shell's centre is the mean energy of the middle 80% of its filled states, over all its element's atoms, and its marks are the means around their 10% and 90% points. Its count includes its share of the bonds, so a formally empty shell has one too.", "Energies are from the valence-band top, and states are counted down to −12 eV, or −17 for Cs 5p, Te 5s and Te 5p. A shell may have gaps between its marks, so its centre is a mean and needn't be a level. Weight in a distant band can pull a mark far out, and the centre too.", "The shares of the highest filled and the lowest empty state are means over any states that are degenerate with them. Those within 0.3 eV can differ, since a flatter band nearby can outweigh that state.", "The empty d shell of Cs isn't projected on, so the other atoms' shares take in part of that weight.", "These states are calculated without spin–orbit coupling, which would split Au 5d, Cs 5p and Te 5p.", "The remaining notes are on the crystal's structure and ground state.", "The gap in r²SCAN+rVV10 is typically 20 to 30% too narrow, by our tests.", "With spin–orbit coupling a gap in r²SCAN+rVV10 is usually too narrow, so it needn't be nearer the real one than the gap without."], "caution": "Some of these results are doubtful; see the notes after them.", "values": {"filled_shells": {"Cs 5p": {"electrons_per_atom": 6.0, "centre_eV": -8.61, "lower_mark_eV": -8.8, "upper_mark_eV": -8.4}, "Au 5d": {"electrons_per_atom": 9.8, "centre_eV": -3.08, "lower_mark_eV": -3.8, "upper_mark_eV": -2.2}, "Te 5s": {"electrons_per_atom": 1.8, "centre_eV": -9.85, "lower_mark_eV": -10.3, "upper_mark_eV": -7.4}, "Te 5p": {"electrons_per_atom": 5.1, "centre_eV": -0.95, "lower_mark_eV": -3.3, "upper_mark_eV": -0.2}}, "shares_within_0.3_eV_of_the_valence_band_top_percent": {"Te 5p": 83, "Au 5d": 11, "the rest": 6}, "shares_within_0.3_eV_of_the_conduction_band_bottom_percent": {"Te 5s": 16, "Te 5p": 15, "Au 5d": 6, "the rest": 64}, "shares_of_the_highest_filled_state_percent": {"Te 5p": 84, "Au 5d": 10, "the rest": 5}, "shares_of_the_lowest_empty_state_percent": {"Te 5s": 19, "Te 5p": 11, "Au 5d": 7, "the rest": 63}}, "structure": {"cell": {"a": 10.362, "c": 19.61}, "sites": [["Cs", "18e", 0.2979, 0, 0.25], ["Au", "6b", 0, 0, 0], ["Te", "12c", 0, 0, 0.1325]], "relaxed_in": "r²SCAN+rVV10", "starting_structure": "a guess, made by putting other elements into another crystal's structure, and relaxing or resizing it with learned potentials"}, "ground_state": {"method": "r²SCAN+rVV10", "program": "our DFT code", "energy_above_hull_meV_per_atom": 0, "magnetic_order": "none"}, "notes_on_the_results": {"notes": ["The highest energy at which Cs 5p holds most of the states is −8.20 eV, and the next band begins 4.00 eV above that.", "The rest of the states lies in shells that aren't named, such as most elements' outer s, or in no orbital, as between the atoms. At the conduction-band bottom it is so large that the named shells are a poor description. Most metals' empty p shells aren't projected on, so their neighbours' counts and shares take in part of that weight."]}, "run_times": {"this_property": ["Our DFT code, r²SCAN+rVV10 single point with density of states (12 atoms, 3×3×3 k-mesh, 7×7×7 k-mesh for the density of states): 33 s on 16 vCPUs (Intel Xeon)."]}}